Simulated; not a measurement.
{"series": "Pairs of a vacancy of O with a defect on a site of O in α-Al2O3, at the charge -1", "what_changes": "the partner", "about": "These values are gathered from the members' own records, and the series may have further members that aren't given here. A pair of members is compared in the methods that have both. The methods disagree on it if two put it in opposite orders, each by more than any stated margin, and it's otherwise too close to tell if one is within that margin. Signs are counted likewise. A percentage is null where the mean size is within the margin. Agreement between methods doesn't show that they're right.", "quantities": [{"quantity": "the relaxation volume with the Fermi level tied to the valence band's edge, in Å³", "methods_and_checks": ["Plane-wave PAW DFT, from supercells' stresses, with each method on its own lattice. Against measurements, and as a share of their mean size, HSE06 missed the volumes of 12 dopants in Si, Ge, GaAs and diamond by 20% on average, the pressure shifts of 16 levels in Si, Ge, GaAs and InP by 19%, and the traceless dipoles of 6 defects in Si and diamond by 26%, with every clear sign right. Most of those levels' shifts are largely the band's own. No other host was checked, and so no oxide or nitride."], "members": [{"member": "N on a site of O", "HSE06": 1.8, "DD-r²SCAN": 1.8, "r²SCAN": 1.7}]}]}